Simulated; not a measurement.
{"formula": "Ca3Y3Sn4", "space_group": "Amm2", "property": "orbital make-up of the electronic states", "method": {"name": "r²SCAN, with Löwdin's projections of the states", "program": "our DFT code", "known_error": "In our tests on 61 crystals, our DFT code and VASP agreed within 0.05 eV on a centre and 1 point on a share nine times in ten, but another choice of orbitals often changes a share by 10 to 60% of itself, and typically moves a centre by 0.1 eV, or by 0.3 for an early metal's d and 0.7 for a metal's p."}, "notes": ["Our DFT code projects the states on free atoms' orbitals, made orthogonal by Löwdin's method, and our own script averages over energy, so counts and shares are approximate.", "A shell's centre is the mean energy of the middle 80% of its filled states, over all its element's atoms, and its marks are the means around their 10% and 90% points. Its count includes its share of the bonds, so a formally empty shell has one too.", "Energies are from the Fermi level, and states are counted down to −17 eV. A shell may have gaps between its marks, so its centre is a mean and needn't be a level. Weight in a distant band can pull a mark far out, and the centre too.", "Densities of states are of both spins, and are converged to about 5%, except beside narrow peaks and in dips. Those at the Fermi level are averaged over about 0.1 eV, so beside a steep edge they take in its tail.", "The rest of the states lies in shells that aren't named, such as most elements' outer s, or in no orbital, as between the atoms. Most metals' empty p shells aren't projected on, so their neighbours' counts and shares take in part of that weight.", "The empty d shell of Ca is projected on for the shares, and not for the counts.", "The d shells of Ca and Y are wide enough to take in part of the neighbours' states, so their weight in the filled states and at the Fermi level can be too high.", "These states are calculated without spin–orbit coupling, which would split Sn 5p."], "structure": {"cell": {"a": 4.528, "b": 11.351, "c": 11.506}, "sites": [["Ca", "2a", 0, 0, 0], ["Ca", "4e", 0.5, 0.2483, 0.0754], ["Y", "2a", 0, 0, 0.6539], ["Y", "4d", 0, 0.1732, 0.3274], ["Sn", "2b", 0.5, 0, 0.2075], ["Sn", "2b", 0.5, 0, 0.456], ["Sn", "4e", 0.5, 0.1276, 0.8217]], "relaxed_in": "r²SCAN", "starting_structure": "a guess, made by putting other elements into a known structure and scaling its cell"}, "values": {"filled_shells": {"Y 4d": {"electrons_per_atom": 2.1, "centre_eV": -1.46, "lower_mark_eV": -5.5, "upper_mark_eV": -0.2}, "Sn 5s": {"electrons_per_atom": 1.5, "centre_eV": -7.38, "lower_mark_eV": -8.7, "upper_mark_eV": -4.9}, "Sn 5p": {"electrons_per_atom": 3.5, "centre_eV": -2.03, "lower_mark_eV": -4.1, "upper_mark_eV": -0.7}}, "states_at_the_fermi_level_per_eV_per_atom": 0.51, "mean_states_per_eV_per_atom_in_ranges_from_the_fermi_level": {"−1.5 to 0 eV": 0.65, "−0.3 to 0 eV": 0.94, "0 to 0.3 eV": 0.34, "0 to 1.5 eV": 0.67}, "shares_at_the_fermi_level_percent": {"Y 4d": 45, "Ca 3d": 20, "Sn 5p": 18, "the rest": 16}, "states_at_the_fermi_level_per_eV_per_atom_of_its_element": {"Ca 3d": 0.34, "Y 4d": 0.77, "Sn 5s": 0.005, "Sn 5p": 0.23}}, "ground_state": {"method": "r²SCAN", "program": "our DFT code", "energy_above_hull_meV_per_atom": 92, "magnetic_order": "none"}, "notes_on_the_results": {"notes": ["Within 1.5 eV of the Fermi level the density of states, per eV and atom and averaged over about 0.1 eV, is highest (1.11) at −0.20 eV. It stays above half of that from −0.38 to −0.03 eV. Within 1.5 eV of the Fermi level it is lowest (0.27) at +0.25 eV."]}, "run_times": {"this_property": ["Our DFT code, r²SCAN single point with density of states, 2 runs (10 atoms, 200 k-points, 960-point k-mesh for the density of states): 50 to 51 s each on 16 vCPUs (AMD EPYC).", "Of these, the runs added for the analysis of the shells (methods run: r²SCAN) used 13 vCPU-minutes.", "Of these, the runs added for the analysis of the Fermi level (methods run: r²SCAN) used 14 vCPU-minutes.", "A calculation may also rest on runs that weren't added for it."]}}